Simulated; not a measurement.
{"formula": "La12SnGe4S28", "space_group": "P1", "property": "Bader charges", "method": {"name": "r²SCAN, with Bader's analysis of the density", "program": "our DFT code", "known_error": "In our tests on over 100 crystals, our DFT code's and VASP's mean charges of an element differed by 0.01 e in the median, and by about 0.3 e at most, in perchlorates, where our DFT code's match a calculation with all the electrons."}, "notes": ["Sites are numbered by element in the order of the structure's list, and are given only where an element's atoms differ by 0.05 e or more.", "A Bader charge is not an oxidation state: in a salt it's usually smaller, and in an alloy it also counts how the atoms share the space.", "Our own script averages the atoms' charges, and gives any maximum of the density on a bond between two like atoms of a non-metal or metalloid to those atoms.", "The values leave out spin–orbit coupling.", "The remaining notes are on the crystal's structure and ground state.", "The gap in r²SCAN is typically 20 to 30% too narrow, by our tests."], "structure": {"cell": {"a": 10.39, "b": 11.766, "c": 11.932, "alpha": 119.5, "beta": 115.82, "gamma": 90.01}, "sites": [["La", "1a", 0, 0, 0], ["La", "1a", 0.008, 0.4937, 0.0226], ["La", "1a", 0.247, 0.6051, 0.7129], ["La", "1a", 0.2639, 0.099, 0.7378], ["La", "1a", 0.3536, 0.3717, 0.2502], ["La", "1a", 0.3641, 0.8495, 0.2355], ["La", "1a", 0.4748, 0.7794, 0.5913], ["La", "1a", 0.4961, 0.3056, 0.6118], ["La", "1a", 0.7628, 0.7997, 0.1346], ["La", "1a", 0.7839, 0.3177, 0.1437], ["La", "1a", 0.8926, 0.2478, 0.4988], ["La", "1a", 0.9014, 0.7273, 0.4876], ["Sn", "1a", 0.1304, 0.0617, 0.3689], ["Ge", "1a", 0.461, 0.4621, 0.0342], ["Ge", "1a", 0.4643, 0.9663, 0.0372], ["Ge", "1a", 0.7893, 0.0478, 0.696], ["Ge", "1a", 0.8018, 0.5544, 0.7063], ["S", "1a", 0.0129, 0.0092, 0.7671], ["S", "1a", 0.0264, 0.5206, 0.792], ["S", "1a", 0.0362, 0.2956, 0.1024], ["S", "1a", 0.0428, 0.8266, 0.1298], ["S", "1a", 0.2125, 0.2973, 0.6109], ["S", "1a", 0.2205, 0.8123, 0.6296], ["S", "1a", 0.2363, 0.3467, 0.9524], ["S", "1a", 0.2391, 0.8533, 0.9581], ["S", "1a", 0.2887, 0.1362, 0.2869], ["S", "1a", 0.2976, 0.6352, 0.2755], ["S", "1a", 0.3698, 0.0207, 0.5212], ["S", "1a", 0.3922, 0.5184, 0.5429], ["S", "1a", 0.4553, 0.6423, 0.0223], ["S", "1a", 0.4702, 0.1573, 0.049], ["S", "1a", 0.5416, 0.3155, 0.8894], ["S", "1a", 0.545, 0.8206, 0.8936], ["S", "1a", 0.605, 0.5009, 0.2585], ["S", "1a", 0.6089, 0.0032, 0.2625], ["S", "1a", 0.6498, 0.3673, 0.4816], ["S", "1a", 0.6494, 0.8598, 0.4727], ["S", "1a", 0.7054, 0.0434, 0.8375], ["S", "1a", 0.7301, 0.5544, 0.8574], ["S", "1a", 0.7947, 0.2366, 0.7024], ["S", "1a", 0.7958, 0.7363, 0.7005], ["S", "1a", 0.8672, 0.5966, 0.1986], ["S", "1a", 0.8877, 0.0976, 0.2103], ["S", "1a", 0.9558, 0.476, 0.4604], ["S", "1a", 0.9787, 0.9885, 0.4561]], "relaxed_in": "r²SCAN", "starting_structure": "a guess, made by putting other elements into another crystal's structure, and relaxing or resizing it with learned potentials"}, "values": {"mean_charges_e": {"La": 1.96, "Sn": 1.63, "Ge": 1.44, "S": -1.1}, "charges_of_unlike_sites_e": {"S1": -1.03, "S2": -1.02, "S3": -1.24, "S4": -1.15, "S5": -1.16, "S6": -1.24, "S7": -1.02, "S8": -1.03, "S9": -1.16, "S10": -1.24, "S11": -1.16, "S12": -1.24, "S13": -1.05, "S14": -1.04, "S15": -1.04, "S16": -1.02, "S17": -1.01, "S18": -1.04, "S19": -1.02, "S20": -1.03, "S21": -1.03, "S22": -1.03, "S23": -1.05, "S24": -1.03, "S25": -1.24, "S26": -1.17, "S27": -1.24, "S28": -1.15}, "mean_basin_volumes_Å3": {"La": 20.9, "Sn": 14.6, "Ge": 12.1, "S": 28.0}}, "ground_state": {"method": "r²SCAN", "program": "our DFT code", "energy_above_hull_meV_per_atom": 0, "magnetic_order": "none"}, "run_times": {"this_property": ["Our DFT code, r²SCAN single point with Bader charges (45 atoms, 48 k-points): 1.7 min on 16 vCPUs (AMD EPYC)."]}}